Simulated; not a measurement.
{"material": "Pm-3m SrTl(110) on Pmc2₁ AlInN₂(100) [wurtzite (11-20)]", "family": "metals on semiconductors and insulators", "design": {"substrate": "AlInN2", "film": "SrTl", "fit": 1}, "method": "One abrupt interface between two stoichiometric slabs in vacuum, at 0 K, with the film strained to the substrate. Indices are on the axes of each space group's standard setting. Each crystal was relaxed beforehand in r²SCAN+rVV10 in VASP. The learned potential PET-MAD ranked its faces and endings, and with D3 chose the arrangement, and but for magnetic metals and some other magnets set the film's thinning and inner displacements and each slab's far face, which DFT holds as they are. r²SCAN+rVV10 in our DFT code (PAW, 480 eV, dipole correction) relaxed up to 6 Å on each side of the interface, and the same atoms of each slab alone, for up to three pairs of endings. The values are those of the pair with the highest work of separation less the cost of its two cuts, which is the potential's less what the bare slabs gain in DFT. Band edges are those of the unstrained bulk crystals in HSE06, plus any spin–orbit shift from r²SCAN in VASP, lined up by the atoms' potentials in each slab's middle, and followed to the interface along any field there.", "check_against_measurements": {"summary": "The barriers were compared with published measurements on 249 pairs, whatever face was measured and with a pair's two barriers related by its measured gap, and were 0.45 eV off for electrons and 0.53 for holes (root mean square), with the largest misses on wide gaps. Their differences between two substrates under one metal beat predicting none, though for electrons only narrowly without the gaps of over 5 eV, but those between two metals on one substrate didn't: they were 0.44 eV off against 0.38, though 70% of those measured at 0.2 eV or more had the right sign. The works were compared with those of 62 pairs, mostly from liquid drops on ceramics or glass and then raised by 28% (the median by which the solid metals' calculated surface energies exceed their liquids' measured surface tensions), and were 0.76 J/m² too high on average, most of all on nitrides, SiC and diamond, and their differences were worse than predicting none (1.04 against 0.54 J/m²). The dipole is unchecked. Where two metals' barriers were calculated to differ by 0.65 eV or more, the measured difference was typically a third of that, so a ranking of metals is the calculation's, and may not hold in real contacts. The 25 electron barriers that were calculated at 0.6 eV or less, with 1.5 eV or more for holes, were 0.5 eV too low on average. About a fifth of the library was added after this comparison: most of its magnets, ordered alloys and semimetals, every crystal of over 24 atoms, and those with Pr, Nd or a noble gas. Eleven electron barriers with those metals, seven of them Cr's, were then 0.77 eV off, or 0.43 without Cr on BN, which was 2.2 eV too low. Three more were stopped unfinished.", "properties": {"electron barrier": {"bar": "missed, with an error in a change of substrate of 0.63 eV, against a bar of 0.40 and 1.31 for predicting no change", "least_change_taken_as_resolved": "0.65 eV"}, "hole barrier": {"bar": "missed, with an error in a change of substrate of 0.80 eV, against a bar of 0.40 and 1.71 for predicting no change", "least_change_taken_as_resolved": "0.8 eV"}}, "failed": {"a barrier's change between two metals on one substrate": "an error of 0.44 eV, against a bar of 0.40 and 0.38 for predicting no change", "work of separation": "an error in a change of 1.04 J/m², against a bar of 0.45 and 0.54 for predicting no change"}}, "known_limit": "Against measurements of liquid metals on crystals with a gap, this method's works of separation did worse than predicting no change. They are those of ideal, clean faces, and can be many times the measured ones, above all on diamond, SiC and nitrides.", "warnings": ["Under this face, AlInN₂'s ordered cell has planes with unlike shares of In and Al, where a random alloy's are alike. So its bare levels and the values belong to this ordering and ending, and needn't be the alloy's.", "AlInN₂ is a small ordered cell, which stands for a crystal whose mixed atoms are usually disordered. Its gap and band edges may differ from a random one's by a few tenths of an eV.", "Nothing tests how far the two crystals would react in time, or whether this interface could be grown. Other faces, endings or oxygen contents can give very different values."], "caution": "Some of these results are doubtful; see the notes after them.", "substrate": {"formula": "AlInN2", "space_group": "Pmc2_1", "lattice_lengths_A": [3.288, 5.762, 5.368], "face": "(100)", "cells_in_the_ending": 1, "outer_planes_before_relaxing": "In₂N₂, Al₂N₂ at 1.6 Å", "on_the_relaxed_bare_face": "each element's outermost atom lies at a depth of 0.0 Å for N, 0.0 Å for In and 1.6 Å for Al", "hse06_gap_eV": 2.51, "r2scan_rvv10_gap_without_spin_orbit_coupling_eV": 1.75, "spin_orbit_coupling_included": true, "bare_ionisation_energy_eV": 5.72, "bare_electron_affinity_eV": 3.2}, "film": {"formula": "SrTl", "space_group": "Pm-3m", "lattice_lengths_A": [4.033, 4.033, 4.033], "face": "(110)", "cells_in_the_ending": 1, "outer_planes_before_relaxing": "SrTl, SrTl at 2.9 Å", "on_the_relaxed_bare_face": "each element's outermost atom lies at a depth of 0.0 Å for Sr and 0.2 Å for Tl", "note": "The lattice lengths are the unstrained crystal's, and the bare levels the strained film's.", "bare_work_function_eV": 3.17}, "fit": "4 cells of SrTl(110) on 3 of AlInN₂(100), with [1-10] along [010], in 92.8 Å² and 184 atoms; the film is strained by +1.0% and −0.2% in the plane and +0.1% along its normal", "values": {"electron_barrier_eV": 1.08, "hole_barrier_eV": 1.43, "work_of_separation_J_per_m2": 1.69, "shortest_distance_across_A": 2.31, "interface_dipole_eV": -1.11}, "standard_errors": {}, "definitions": {"electron_barrier_eV": "The substrate's conduction edge less the Fermi level.", "hole_barrier_eV": "The Fermi level less the substrate's valence edge.", "work_of_separation_J_per_m2": "The energy to part the interface into two relaxed slabs, with the film still strained.", "shortest_distance_across_A": "The shortest distance between an atom of the substrate and one of the film.", "interface_dipole_eV": "How far joining raises the film's levels against the substrate's, from where a common vacuum level puts them."}, "search": ["the learned potential PET-MAD, with D3's dispersion, relaxed 32 placings of 2 pairs of endings, and has a work of separation of 1.67 J/m² for this one", "AlInN₂ ends, before relaxing and in one cell of its face, in In₂N₂, Al₂N₂ at 1.6 Å", "SrTl ends, before relaxing and in one cell of its face, in SrTl, SrTl at 2.9 Å", "AlInN₂'s indices are on its ordered cell's axes, and its (100) is the (11-20) face of its parent wurtzite"], "other_endings": ["in the same DFT with AlInN₂ ending in Al₂N₂, In₂N₂ at 1.6 Å, which ranks 0.45 J/m² behind: electron barrier 0.11 eV, hole barrier 2.40 eV, dipole −1.22 eV and work of separation 1.24 J/m², with a bare ionisation energy of 6.79 eV for AlInN₂ and Sr–N nearest across (its joined cell's furthest atom, of Tl, moved 0.42 Å; less sure, for charge in r²SCAN's own bands)"], "bonding": "shortest distance across 2.31 Å (Sr–N, the film's atom first); contacts within 1.17 times their covalent radii and 0.7 Å of both atoms' shortest: Sr–N 4.3 per nm² at 2.31–2.43 Å, Tl–N 2.2 per nm² at 2.38–2.39 Å, Tl–In 3.2 per nm² at 3.08–3.35 Å", "structure": {"cell_A": [[0.0, 5.762, 0.0], [-16.105, 0.0, 0.0], [0.0, 0.0, 46.08]], "symbols": "Al Al N N In In N N Al Al N N In In N N Al Al N N In In N N Al Al N N In In N N Al Al N N In In N N Al Al N N In In N N Al Al N N In In N N Al Al N N In In N N Al Al N N In In N N Al Al N N In In N N Al Al N N In In N N Al Al N N In In N N Al Al N N In In N N Al Al N N In In N N Al Al N N In In N N Al Al N N In In N N Al Al N N In In N N Al Al N N In In N N Sr Tl Sr Tl Sr Tl Sr Tl Sr Tl Sr Tl Sr Tl Sr Tl Sr Tl Sr Tl Sr Tl Sr Tl Sr Tl Sr Tl Sr Tl Sr Tl Sr Tl Sr Tl Sr Tl Sr Tl", "substrate_atoms": 144, "positions_from_the_learned_potential_A": [[-7.98, 3.59, 7.29], [-10.66, 2.18, 7.29], [-6.23, 3.67, 6.97], [-8.91, 2.1, 6.97], [-10.76, 4.79, 8.56], [-8.08, 0.98, 8.56], [-8.59, 4.67, 8.68], [-5.9, 1.09, 8.68], [-8.04, 3.79, 10.32], [-10.72, 1.97, 10.32], [-6.15, 3.68, 10.27], [-8.83, 2.08, 10.27], [-10.73, 4.75, 11.93], [-8.05, 1.01, 11.93], [-8.55, 4.67, 11.93], [-5.87, 1.09, 11.93], [-8.04, 3.81, 13.57], [-10.73, 1.96, 13.57], [-6.16, 3.65, 13.57], [-8.85, 2.11, 13.57], [-10.73, 4.75, 15.22], [-8.05, 1.01, 15.22], [-8.55, 4.67, 15.22], [-5.87, 1.09, 15.22], [-8.04, 3.81, 16.86], [-10.73, 1.96, 16.86], [-6.16, 3.65, 16.86], [-8.85, 2.11, 16.86], [-10.73, 4.75, 18.51], [-8.05, 1.01, 18.51], [-8.55, 4.67, 18.51], [-5.87, 1.09, 18.51], [-8.04, 3.81, 20.15], [-10.73, 1.96, 20.15], [-6.16, 3.65, 20.15], [-8.85, 2.11, 20.15], [-10.76, 4.76, 21.81], [-8.05, 1.01, 21.79], [-8.59, 4.7, 21.73], [-5.87, 1.08, 21.78], [-8.09, 3.84, 23.35], [-10.73, 1.93, 23.38], [-6.22, 3.63, 23.4], [-8.88, 2.16, 23.38], [-10.73, 4.64, 25.19], [-8.2, 1.17, 25.13], [-8.6, 4.81, 24.89], [-5.99, 1.1, 25.05], [-2.61, 3.59, 7.29], [-5.29, 2.18, 7.29], [-0.86, 3.67, 6.97], [-3.54, 2.1, 6.97], [-5.39, 4.79, 8.56], [-2.71, 0.98, 8.56], [-3.22, 4.67, 8.68], [-0.54, 1.09, 8.68], [-2.67, 3.79, 10.32], [-5.35, 1.97, 10.32], [-0.78, 3.68, 10.27], [-3.47, 2.08, 10.27], [-5.36, 4.75, 11.93], [-2.68, 1.01, 11.93], [-3.18, 4.67, 11.93], [-0.5, 1.09, 11.93], [-2.67, 3.81, 13.57], [-5.36, 1.96, 13.57], [-0.8, 3.65, 13.57], [-3.48, 2.11, 13.57], [-5.36, 4.75, 15.22], [-2.68, 1.01, 15.22], [-3.18, 4.67, 15.22], [-0.5, 1.09, 15.22], [-2.67, 3.81, 16.86], [-5.36, 1.96, 16.86], [-0.8, 3.65, 16.86], [-3.48, 2.11, 16.86], [-5.36, 4.75, 18.51], [-2.68, 1.01, 18.51], [-3.18, 4.67, 18.51], [-0.5, 1.09, 18.51], [-2.67, 3.81, 20.15], [-5.36, 1.96, 20.15], [-0.8, 3.65, 20.15], [-3.48, 2.11, 20.15], [-5.36, 4.75, 21.79], [-2.71, 1.01, 21.81], [-3.19, 4.66, 21.76], [-0.52, 1.09, 21.77], [-2.73, 3.81, 23.41], [-5.41, 1.93, 23.45], [-0.84, 3.65, 23.49], [-3.51, 2.09, 23.5], [-5.63, 4.75, 25.07], [-2.73, 0.93, 25.13], [-3.43, 4.72, 24.88], [-0.6, 1.02, 24.94], [-13.35, 3.59, 7.29], [-16.03, 2.18, 7.29], [-11.6, 3.67, 6.97], [-14.28, 2.1, 6.97], [-0.03, 4.79, 8.56], [-13.45, 0.98, 8.56], [-13.96, 4.67, 8.68], [-11.27, 1.09, 8.68], [-13.4, 3.79, 10.32], [-16.09, 1.97, 10.32], [-11.52, 3.68, 10.27], [-14.2, 2.08, 10.27], [-16.1, 4.75, 11.93], [-13.42, 1.01, 11.93], [-13.92, 4.67, 11.93], [-11.24, 1.09, 11.93], [-13.41, 3.81, 13.57], [-16.09, 1.96, 13.57], [-11.53, 3.65, 13.57], [-14.22, 2.11, 13.57], [-16.1, 4.75, 15.22], [-13.42, 1.01, 15.22], [-13.92, 4.67, 15.22], [-11.24, 1.09, 15.22], [-13.41, 3.81, 16.86], [-16.09, 1.96, 16.86], [-11.53, 3.65, 16.86], [-14.22, 2.11, 16.86], [-16.1, 4.75, 18.51], [-13.42, 1.01, 18.51], [-13.92, 4.67, 18.51], [-11.24, 1.09, 18.51], [-13.41, 3.81, 20.15], [-16.09, 1.96, 20.15], [-11.53, 3.65, 20.15], [-14.22, 2.11, 20.15], [-0.03, 4.75, 21.81], [-13.45, 1.02, 21.81], [-13.94, 4.68, 21.77], [-11.27, 1.08, 21.76], [-13.43, 3.84, 23.41], [-0.03, 1.94, 23.42], [-11.55, 3.63, 23.48], [-14.24, 2.14, 23.48], [-0.02, 4.71, 25.15], [-13.28, 1.11, 25.11], [-13.97, 4.81, 24.95], [-11.14, 1.01, 24.99], [-14.45, 1.18, 39.11], [-0.36, 4.07, 38.93], [-14.45, 4.06, 36.13], [-0.36, 1.18, 36.29], [-14.45, 1.17, 33.33], [-0.36, 4.06, 33.33], [-14.26, 4.02, 30.48], [-0.22, 1.1, 30.51], [-15.74, 1.58, 27.08], [-0.34, 4.42, 28.19], [-2.37, 1.18, 39.11], [-4.39, 4.07, 38.93], [-2.37, 4.06, 36.13], [-4.38, 1.18, 36.29], [-2.37, 1.17, 33.33], [-4.39, 4.06, 33.33], [-2.37, 3.96, 30.67], [-4.57, 1.16, 30.66], [-3.28, 3.8, 27.0], [-2.65, 0.94, 28.43], [-6.4, 1.18, 39.11], [-8.41, 4.07, 38.93], [-6.4, 4.06, 36.13], [-8.41, 1.18, 36.29], [-6.4, 1.17, 33.33], [-8.41, 4.06, 33.33], [-6.49, 4.05, 30.4], [-8.44, 1.18, 30.48], [-6.09, 1.17, 27.49], [-8.03, 3.81, 26.98], [-10.43, 1.18, 39.11], [-12.44, 4.07, 38.93], [-10.43, 4.06, 36.13], [-12.44, 1.18, 36.29], [-10.42, 1.17, 33.33], [-12.44, 4.06, 33.33], [-10.38, 4.1, 30.19], [-12.39, 1.17, 30.56], [-10.79, 1.4, 27.36], [-13.09, 3.82, 26.93]], "relaxed_positions_A": [[-7.98, 3.59, 7.29], [-10.66, 2.18, 7.29], [-6.23, 3.67, 6.97], [-8.91, 2.1, 6.97], [-10.76, 4.79, 8.56], [-8.08, 0.98, 8.56], [-8.59, 4.67, 8.68], [-5.9, 1.09, 8.68], [-8.04, 3.79, 10.32], [-10.72, 1.97, 10.32], [-6.15, 3.68, 10.27], [-8.83, 2.08, 10.27], [-10.73, 4.75, 11.93], [-8.05, 1.01, 11.93], [-8.55, 4.67, 11.93], [-5.87, 1.09, 11.93], [-8.04, 3.81, 13.57], [-10.73, 1.96, 13.57], [-6.16, 3.65, 13.57], [-8.85, 2.11, 13.57], [-10.73, 4.75, 15.22], [-8.05, 1.01, 15.22], [-8.55, 4.67, 15.22], [-5.87, 1.09, 15.22], [-8.04, 3.81, 16.86], [-10.73, 1.96, 16.86], [-6.16, 3.65, 16.86], [-8.85, 2.11, 16.86], [-10.73, 4.75, 18.51], [-8.05, 1.01, 18.51], [-8.55, 4.67, 18.51], [-5.87, 1.09, 18.51], [-8.04, 3.81, 20.15], [-10.73, 1.96, 20.15], [-6.16, 3.65, 20.15], [-8.85, 2.11, 20.15], [-10.76, 4.75, 21.82], [-8.05, 1.02, 21.8], [-8.58, 4.69, 21.75], [-5.87, 1.08, 21.78], [-8.09, 3.83, 23.37], [-10.74, 1.93, 23.4], [-6.22, 3.62, 23.42], [-8.88, 2.15, 23.4], [-10.76, 4.63, 25.2], [-8.19, 1.14, 25.14], [-8.63, 4.78, 24.92], [-5.99, 1.07, 25.04], [-2.61, 3.59, 7.29], [-5.29, 2.18, 7.29], [-0.86, 3.67, 6.97], [-3.54, 2.1, 6.97], [-5.39, 4.79, 8.56], [-2.71, 0.98, 8.56], [-3.22, 4.67, 8.68], [-0.54, 1.09, 8.68], [-2.67, 3.79, 10.32], [-5.35, 1.97, 10.32], [-0.78, 3.68, 10.27], [-3.47, 2.08, 10.27], [-5.36, 4.75, 11.93], [-2.68, 1.01, 11.93], [-3.18, 4.67, 11.93], [-0.5, 1.09, 11.93], [-2.67, 3.81, 13.57], [-5.36, 1.96, 13.57], [-0.8, 3.65, 13.57], [-3.48, 2.11, 13.57], [-5.36, 4.75, 15.22], [-2.68, 1.01, 15.22], [-3.18, 4.67, 15.22], [-0.5, 1.09, 15.22], [-2.67, 3.81, 16.86], [-5.36, 1.96, 16.86], [-0.8, 3.65, 16.86], [-3.48, 2.11, 16.86], [-5.36, 4.75, 18.51], [-2.68, 1.01, 18.51], [-3.18, 4.67, 18.51], [-0.5, 1.09, 18.51], [-2.67, 3.81, 20.15], [-5.36, 1.96, 20.15], [-0.8, 3.65, 20.15], [-3.48, 2.11, 20.15], [-5.37, 4.74, 21.8], [-2.7, 1.01, 21.82], [-3.19, 4.67, 21.76], [-0.52, 1.09, 21.77], [-2.73, 3.81, 23.4], [-5.41, 1.92, 23.46], [-0.84, 3.64, 23.49], [-3.52, 2.1, 23.5], [-5.58, 4.72, 25.1], [-2.72, 0.95, 25.13], [-3.4, 4.72, 24.88], [-0.6, 1.02, 24.94], [-13.35, 3.59, 7.29], [-16.03, 2.18, 7.29], [-11.6, 3.67, 6.97], [-14.28, 2.1, 6.97], [-0.03, 4.79, 8.56], [-13.45, 0.98, 8.56], [-13.96, 4.67, 8.68], [-11.27, 1.09, 8.68], [-13.4, 3.79, 10.32], [-16.09, 1.97, 10.32], [-11.52, 3.68, 10.27], [-14.2, 2.08, 10.27], [-16.1, 4.75, 11.93], [-13.42, 1.01, 11.93], [-13.92, 4.67, 11.93], [-11.24, 1.09, 11.93], [-13.41, 3.81, 13.57], [-16.09, 1.96, 13.57], [-11.53, 3.65, 13.57], [-14.22, 2.11, 13.57], [-16.1, 4.75, 15.22], [-13.42, 1.01, 15.22], [-13.92, 4.67, 15.22], [-11.24, 1.09, 15.22], [-13.41, 3.81, 16.86], [-16.09, 1.96, 16.86], [-11.53, 3.65, 16.86], [-14.22, 2.11, 16.86], [-16.1, 4.75, 18.51], [-13.42, 1.01, 18.51], [-13.92, 4.67, 18.51], [-11.24, 1.09, 18.51], [-13.41, 3.81, 20.15], [-16.09, 1.96, 20.15], [-11.53, 3.65, 20.15], [-14.22, 2.11, 20.15], [-0.03, 4.75, 21.82], [-13.44, 1.02, 21.81], [-13.94, 4.68, 21.77], [-11.27, 1.08, 21.76], [-13.44, 3.84, 23.41], [-0.03, 1.94, 23.42], [-11.56, 3.63, 23.48], [-14.25, 2.14, 23.48], [-0.04, 4.7, 25.17], [-13.3, 1.1, 25.09], [-13.99, 4.82, 24.93], [-11.17, 1.0, 24.99], [-14.42, 1.23, 39.16], [-0.33, 4.12, 38.99], [-14.42, 4.1, 36.19], [-0.33, 1.22, 36.35], [-14.42, 1.22, 33.39], [-0.33, 4.1, 33.39], [-14.19, 4.03, 30.53], [-0.18, 1.11, 30.54], [-15.78, 1.59, 27.08], [-0.26, 4.42, 28.25], [-2.34, 1.23, 39.16], [-4.36, 4.12, 38.99], [-2.34, 4.1, 36.19], [-4.35, 1.22, 36.35], [-2.34, 1.22, 33.39], [-4.35, 4.1, 33.39], [-2.34, 3.97, 30.69], [-4.57, 1.16, 30.68], [-3.2, 3.82, 27.0], [-2.66, 0.93, 28.49], [-6.37, 1.23, 39.16], [-8.38, 4.12, 38.99], [-6.37, 4.1, 36.19], [-8.38, 1.22, 36.35], [-6.37, 1.22, 33.39], [-8.38, 4.1, 33.39], [-6.46, 4.07, 30.37], [-8.4, 1.18, 30.48], [-6.04, 1.19, 27.47], [-8.01, 3.85, 27.02], [-10.4, 1.23, 39.16], [-12.41, 4.12, 38.99], [-10.4, 4.1, 36.19], [-12.4, 1.22, 36.35], [-10.39, 1.22, 33.39], [-12.41, 4.1, 33.39], [-10.32, 4.11, 30.23], [-12.35, 1.16, 30.53], [-10.8, 1.45, 27.34], [-13.17, 3.88, 26.97]], "largest_force_eV_per_A": 0.055}, "notes_on_the_results": {"warnings": ["The joined cell has rearranged, moving an atom of Tl in SrTl by 3.2 Å, and another search could end elsewhere.", "The crystals have begun to react or mix, and the values include that. These atoms have lost at least half of their shortest bonds to their own crystal, and are bonded to the other: 1 Sr of SrTl (from Tl to N)."]}, "run_times": ["structure search with the learned potential PET-MAD and D3 (184 atoms): 425 s on 16 vCPUs (AMD EPYC).", "r²SCAN+rVV10 potentials and edges of a bulk crystal in our DFT code (8 atoms): 5 s on 16 vCPUs (AMD EPYC).", "HSE06 band edges of a bulk crystal in our DFT code (8 atoms): 9 s on 16 vCPUs (AMD EPYC).", "r²SCAN+rVV10 relaxation of a slab in our DFT code, 5 runs (40 to 184 atoms): 28 to 1,163 s each on 16 vCPUs (AMD EPYC, Intel Xeon).", "r²SCAN+rVV10 single point of a slab in our DFT code, 5 runs (40 to 184 atoms): 39 to 315 s each on 16 vCPUs (AMD EPYC, Intel Xeon)."]}